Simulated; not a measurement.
{"formula": "Ca2YRuO6", "space_group": "Pc", "property": "Bader charges", "method": {"name": "r²SCAN, with Bader's analysis of the density", "program": "our DFT code", "known_error": "In our tests on over 100 crystals, our DFT code's and VASP's mean charges of an element differed by 0.01 e in the median, and by about 0.3 e at most, in perchlorates, where our DFT code's match a calculation with all the electrons."}, "notes": ["Sites are numbered by element in the order of the structure's list, and are given only where an element's atoms differ by 0.05 e or more.", "A Bader charge is not an oxidation state: in a salt it's usually smaller, and in an alloy it also counts how the atoms share the space.", "Our own script averages the atoms' charges, and gives any maximum of the density on a bond between two like atoms of a non-metal or metalloid to those atoms.", "The remaining notes are on the crystal's structure and ground state.", "r²SCAN can choose the wrong magnetic order, or give one to a crystal that really has none."], "caution": "The crystal's structure or ground state is in some doubt; see the notes after the results.", "structure": {"cell": {"a": 5.469, "b": 5.807, "c": 9.655, "beta": 124.6}, "sites": [["Ca", "2a", 0, 0.1899, 0], ["Ca", "2a", 0.2642, 0.2419, 0.746], ["Y", "2a", 0.5301, 0.318, 0.4901], ["Ru", "2a", 0.7632, 0.2495, 0.2459], ["O", "2a", 0.1267, 0.1922, 0.4729], ["O", "2a", 0.4179, 0.3137, 0.0184], ["O", "2a", 0.5272, 0.0804, 0.3049], ["O", "2a", 0.662, 0.4758, 0.8226], ["O", "2a", 0.8441, 0.0392, 0.6699], ["O", "2a", 0.9942, 0.4343, 0.1924]], "relaxed_in": "r²SCAN", "starting_structure": "a guess, made by putting other elements into another crystal's structure, and relaxing or resizing it with learned potentials"}, "values": {"mean_charges_e": {"Ca": 1.58, "Y": 2.23, "Ru": 2.13, "O": -1.25}, "charges_of_unlike_sites_e": {"Ca1": 1.6, "Ca2": 1.55}, "mean_basin_volumes_Å3": {"Ca": 11.4, "Y": 12.7, "Ru": 9.7, "O": 13.5}}, "ground_state": {"method": "r²SCAN", "program": "our DFT code", "energy_above_hull_meV_per_atom": 13, "magnetic_order": "antiferromagnetic"}, "notes_on_the_results": {"notes": ["The remaining notes are on the crystal's structure and ground state.", "Without a U, the gap in r²SCAN of a compound with moments on an open d shell can be several times too narrow.", "The ground state leaves out spin–orbit coupling, which is strong on Ru, and can change or remove the moments, and with them the order and any gap."]}, "run_times": {"this_property": ["Our DFT code, r²SCAN single point with Bader charges (40 atoms, 75 k-points, spin-polarised): 78 s on 16 vCPUs (AMD EPYC)."]}}